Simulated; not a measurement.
{"series": "Selective deposition: each precursor on a layer of SiMe₂(NMe₂)₂ [bis(dimethylamino)dimethylsilane] on a disordered RuO₂ layer on Ru(0001), with 3.8 OH per nm² (a model of ruthenium's native oxide)", "what_changes": "the precursor", "about": "These values are gathered from the members' own records, and the series may have further members that aren't given here. A pair of members is compared in the methods that have both. The methods disagree on it if two put it in opposite orders, each by more than any stated margin, and it's otherwise too close to tell if one is within that margin. Signs are counted likewise. A percentage is null where the mean size is within the margin. Agreement between methods doesn't show that they're right.", "quantities": [{"quantity": "the whole precursor's adsorption energy on the full layer, in eV", "methods_and_checks": ["Plane-wave PAW DFT on slabs in the DFT code. Learned potentials proposed the structures, r²SCAN+rVV10 converged them, and any other method is a single point on those. Energies have no zero-point terms. Each member has the fastest of its searched reactions, by transition-state theory at 250 °C and 10 Pa, so the sort can change along the series. A product can fall back until its by-product leaves, or until a further step uses it up, which is assumed to take a second. An H atom that splits off an arriving molecule on a metal is assumed not to return. The layer is one packing in a small periodic cell, on an ideal slab, and a missing molecule repeats in every cell. A real layer has a range of gaps, and boundaries and dirt, and can spread aside to make room. A co-reactant can also change it, as by hydrolysing a silane's remaining ligands. So these numbers don't say whether a real film grows. No barrier in a layer has been checked against a measurement. Forty cases on layers were searched again, from another seed and with twice the effort. In r²SCAN+rVV10, 76 bound states moved by 0.06 eV on average (5% of the binding), and three were lower by 0.2 to 0.9 eV. 126 reactions' tops moved by 0.15 eV (13% of their mean distance from the gas's level): 12 were lower by 0.2 to 1.3 eV, and 14 higher by 0.2 to 1.0. So the fastest rate at 250 °C moved over a hundredfold on 17 of 75 faces. Both searches share their potentials and their rules for sites, and can miss the same path. These are calculated steps on ideal slabs, and no forecast of whether or where a film grows, even where the methods agree. A rule that we built on such steps called 22 of 50 published cases of selective deposition rightly (44%), where always saying “no selectivity” gets 25."], "members": [{"member": "Hf(NMe₂)₄ [tetrakis(dimethylamido)hafnium]", "r²SCAN+rVV10": -1.13, "rev-vdW-DF2": -0.7, "optB88-vdW": -1.13}, {"member": "HfCl₄ [hafnium tetrachloride]", "r²SCAN+rVV10": -0.73, "rev-vdW-DF2": -0.5, "optB88-vdW": -0.68}, {"member": "Ru(EtCp)₂ [bis(ethylcyclopentadienyl)ruthenium]", "r²SCAN+rVV10": -0.83, "rev-vdW-DF2": -0.68, "optB88-vdW": -1.0}]}, {"quantity": "the energy of the fastest reaction's top on the full layer, from the reactants, in eV", "methods_and_checks": ["Plane-wave PAW DFT on slabs in the DFT code. Learned potentials proposed the structures, r²SCAN+rVV10 converged them, and any other method is a single point on those. Energies have no zero-point terms. Each member has the fastest of its searched reactions, by transition-state theory at 250 °C and 10 Pa, so the sort can change along the series. A product can fall back until its by-product leaves, or until a further step uses it up, which is assumed to take a second. An H atom that splits off an arriving molecule on a metal is assumed not to return. The layer is one packing in a small periodic cell, on an ideal slab, and a missing molecule repeats in every cell. A real layer has a range of gaps, and boundaries and dirt, and can spread aside to make room. A co-reactant can also change it, as by hydrolysing a silane's remaining ligands. So these numbers don't say whether a real film grows. No barrier in a layer has been checked against a measurement. Forty cases on layers were searched again, from another seed and with twice the effort. In r²SCAN+rVV10, 76 bound states moved by 0.06 eV on average (5% of the binding), and three were lower by 0.2 to 0.9 eV. 126 reactions' tops moved by 0.15 eV (13% of their mean distance from the gas's level): 12 were lower by 0.2 to 1.3 eV, and 14 higher by 0.2 to 1.0. So the fastest rate at 250 °C moved over a hundredfold on 17 of 75 faces. Both searches share their potentials and their rules for sites, and can miss the same path. These are calculated steps on ideal slabs, and no forecast of whether or where a film grows, even where the methods agree. A rule that we built on such steps called 22 of 50 published cases of selective deposition rightly (44%), where always saying “no selectivity” gets 25."], "members": [{"member": "Hf(NMe₂)₄ [tetrakis(dimethylamido)hafnium]", "note": "O–H* + Hf(NMe₂)₄ → O–Hf(NMe₂)₃* + HNMe₂. Its top is a constrained structure, and no saddle.", "r²SCAN+rVV10": -0.42, "rev-vdW-DF2": 0.23, "optB88-vdW": -0.24}, {"member": "HfCl₄ [hafnium tetrachloride]", "note": "HfCl₄ → HfCl₃* + Cl*. It's taken to have no barrier, which DFT didn't test."}, {"member": "Ru(EtCp)₂ [bis(ethylcyclopentadienyl)ruthenium]", "note": "O–H* + Ru(EtCp)₂ → O–Ru(EtCp)* + EtCpH. Somewhere on its path other bonds changed too, or an inhibitor was pushed up.", "rev-vdW-DF2": 2.04, "optB88-vdW": 1.55}]}, {"quantity": "the whole precursor's adsorption energy on the layer with one molecule missing, in eV", "methods_and_checks": ["Plane-wave PAW DFT on slabs in the DFT code. Learned potentials proposed the structures, r²SCAN+rVV10 converged them, and any other method is a single point on those. Energies have no zero-point terms. Each member has the fastest of its searched reactions, by transition-state theory at 250 °C and 10 Pa, so the sort can change along the series. A product can fall back until its by-product leaves, or until a further step uses it up, which is assumed to take a second. An H atom that splits off an arriving molecule on a metal is assumed not to return. The layer is one packing in a small periodic cell, on an ideal slab, and a missing molecule repeats in every cell. A real layer has a range of gaps, and boundaries and dirt, and can spread aside to make room. A co-reactant can also change it, as by hydrolysing a silane's remaining ligands. So these numbers don't say whether a real film grows. No barrier in a layer has been checked against a measurement. Forty cases on layers were searched again, from another seed and with twice the effort. In r²SCAN+rVV10, 76 bound states moved by 0.06 eV on average (5% of the binding), and three were lower by 0.2 to 0.9 eV. 126 reactions' tops moved by 0.15 eV (13% of their mean distance from the gas's level): 12 were lower by 0.2 to 1.3 eV, and 14 higher by 0.2 to 1.0. So the fastest rate at 250 °C moved over a hundredfold on 17 of 75 faces. Both searches share their potentials and their rules for sites, and can miss the same path. These are calculated steps on ideal slabs, and no forecast of whether or where a film grows, even where the methods agree. A rule that we built on such steps called 22 of 50 published cases of selective deposition rightly (44%), where always saying “no selectivity” gets 25."], "members": [{"member": "Hf(NMe₂)₄ [tetrakis(dimethylamido)hafnium]", "r²SCAN+rVV10": -2.01, "rev-vdW-DF2": -1.67, "optB88-vdW": -2.13}, {"member": "HfCl₄ [hafnium tetrachloride]", "r²SCAN+rVV10": -2.09, "rev-vdW-DF2": -1.74, "optB88-vdW": -1.97}, {"member": "Ru(EtCp)₂ [bis(ethylcyclopentadienyl)ruthenium]", "r²SCAN+rVV10": -0.87, "rev-vdW-DF2": -0.84, "optB88-vdW": -1.19}]}, {"quantity": "the energy of the fastest reaction's top on the layer with one molecule missing, from the reactants, in eV", "methods_and_checks": ["Plane-wave PAW DFT on slabs in the DFT code. Learned potentials proposed the structures, r²SCAN+rVV10 converged them, and any other method is a single point on those. Energies have no zero-point terms. Each member has the fastest of its searched reactions, by transition-state theory at 250 °C and 10 Pa, so the sort can change along the series. A product can fall back until its by-product leaves, or until a further step uses it up, which is assumed to take a second. An H atom that splits off an arriving molecule on a metal is assumed not to return. The layer is one packing in a small periodic cell, on an ideal slab, and a missing molecule repeats in every cell. A real layer has a range of gaps, and boundaries and dirt, and can spread aside to make room. A co-reactant can also change it, as by hydrolysing a silane's remaining ligands. So these numbers don't say whether a real film grows. No barrier in a layer has been checked against a measurement. Forty cases on layers were searched again, from another seed and with twice the effort. In r²SCAN+rVV10, 76 bound states moved by 0.06 eV on average (5% of the binding), and three were lower by 0.2 to 0.9 eV. 126 reactions' tops moved by 0.15 eV (13% of their mean distance from the gas's level): 12 were lower by 0.2 to 1.3 eV, and 14 higher by 0.2 to 1.0. So the fastest rate at 250 °C moved over a hundredfold on 17 of 75 faces. Both searches share their potentials and their rules for sites, and can miss the same path. These are calculated steps on ideal slabs, and no forecast of whether or where a film grows, even where the methods agree. A rule that we built on such steps called 22 of 50 published cases of selective deposition rightly (44%), where always saying “no selectivity” gets 25."], "members": [{"member": "Hf(NMe₂)₄ [tetrakis(dimethylamido)hafnium]", "note": "O–H* + Hf(NMe₂)₄ → O–Hf(NMe₂)₃* + HNMe₂. Its top is a constrained structure, and no saddle. Somewhere on its path other bonds changed too, or an inhibitor was pushed up. Its products apart lie higher still.", "r²SCAN+rVV10": -3.35, "rev-vdW-DF2": -2.77, "optB88-vdW": -3.28}, {"member": "HfCl₄ [hafnium tetrachloride]", "note": "HfCl₄ → HfCl₃* + Cl*. Somewhere on its path other bonds changed too, or an inhibitor was pushed up.", "r²SCAN+rVV10": -2.08, "rev-vdW-DF2": -1.7, "optB88-vdW": -1.95}, {"member": "Ru(EtCp)₂ [bis(ethylcyclopentadienyl)ruthenium]", "note": "O–H* + Ru(EtCp)₂ → O–Ru(EtCp)* + EtCpH. Somewhere on its path other bonds changed too, or an inhibitor was pushed up.", "r²SCAN+rVV10": 0.63, "rev-vdW-DF2": 0.87, "optB88-vdW": 0.38}]}]}